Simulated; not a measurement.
{"material": "amorphous Si₆₆Al₁₉Ti₉Mg₆ oxide", "family": "silicate, aluminate and oxynitride glasses", "design": {"Al": 19, "Mg": 6, "Sr": 0, "La": 0, "Y": 0, "Sc": 0, "Ta": 0, "Ti": 9, "nitrogen": 0}, "nominal_atomic_percent": {"Si": 23.2, "Al": 6.68, "Ti": 3.16, "Mg": 2.11, "O": 64.85}, "method": "One small cell of this glass, which a learned potential quenched from the melt. r²SCAN in the DFT code relaxed the atoms without spin, in a cell whose volume the potential had set, and HSE06 was run on the result. A gap lies between a cell's highest filled and lowest empty levels at Γ, so tail and defect states count. The formation energy is from the elements' crystals and O₂ and N₂ molecules, with no correction. The quench is many orders of magnitude faster than any real melt's, and the glass has no hydrogen or pores, so a deposited film may be denser or lighter. This composition may crystallise or unmix when it is really melted.", "check_against_measurements": "None of these values has been checked against measurements.", "atoms_in_the_cell": {"Al": 6, "Mg": 2, "O": 53, "Si": 19, "Ti": 2}, "shows_crystalline_order": false, "formation_energy_ev_per_atom": -2.972, "r2scan_gap_ev": 3.375, "hse06_gap_ev": 4.717, "relaxation": {"converged": true, "steps": 6, "energy_change_ev": -0.088, "largest_force_left_ev_per_angstrom": 0.043}, "structure_from_the_learned_potential": {"cubic_cell_side_angstrom": 10.598, "positions_angstrom": {"Al": [[1.764, 6.078, 9.682], [9.152, 6.732, 8.575], [4.894, 9.825, 7.736], [9.533, 4.022, 5.188], [2.499, 9.892, 5.602], [9.066, 7.12, 5.4]], "Mg": [[3.189, 3.646, 7.875], [3.606, 6.941, 6.972]], "O": [[6.819, 9.125, 8.366], [4.931, 3.2, 9.162], [9.85, 4.128, 1.104], [6.725, 6.195, 2.165], [6.653, 1.852, 0.006], [2.47, 10.045, 3.922], [9.904, 1.537, 7.437], [1.9, 6.637, 8.027], [8.514, 5.514, 4.709], [2.662, 1.078, 1.81], [5.21, 8.039, 7.021], [0.96, 8.431, 2.086], [0.757, 8.985, 8.231], [1.324, 0.37, 6.203], [8.028, 5.621, 10.518], [0.539, 4.497, 4.852], [9.64, 6.681, 1.713], [2.101, 8.188, 6.081], [7.441, 2.485, 8.211], [9.049, 2.649, 4.236], [3.125, 4.916, 4.244], [6.813, 1.359, 4.849], [1.685, 9.642, 10.556], [7.683, 1.086, 2.384], [1.251, 5.988, 2.856], [1.733, 3.361, 2.745], [10.116, 7.078, 6.966], [5.613, 5.297, 4.781], [4.235, 10.426, 6.079], [10.105, 7.657, 4.149], [7.693, 8.096, 5.865], [6.879, 3.459, 3.136], [9.737, 3.343, 9.285], [1.538, 0.825, 8.733], [2.957, 4.763, 9.563], [7.52, 6.557, 7.902], [6.488, 7.742, 10.594], [3.931, 5.036, 6.739], [7.639, 10.09, 0.216], [1.185, 2.631, 0.308], [9.319, 1.532, 0.484], [3.708, 3.333, 0.988], [10.489, 5.968, 9.786], [4.476, 2.857, 5.296], [9.095, 4.006, 6.851], [3.506, 9.166, 1.721], [5.425, 0.78, 8.36], [3.365, 9.411, 8.494], [1.657, 2.874, 7.162], [8.926, 8.156, 9.541], [5.361, 5.304, 0.117], [2.396, 7.123, 0.279], [4.724, 0.52, 3.281]], "Si": [[7.812, 0.993, 0.782], [9.544, 5.602, 0.54], [1.902, 9.891, 9.001], [6.619, 6.229, 0.543], [2.169, 8.526, 1.012], [7.669, 2.1, 3.652], [6.135, 2.021, 9.056], [6.835, 7.852, 7.204], [1.021, 7.763, 7.239], [2.318, 2.595, 1.47], [1.623, 4.662, 3.707], [3.331, 10.488, 2.669], [0.186, 7.215, 2.777], [7.511, 8.807, 9.871], [0.965, 1.457, 7.315], [10.195, 2.837, 0.14], [9.023, 2.822, 7.916], [4.281, 4.491, 5.266], [4.28, 4.182, 10.345]], "Ti": [[6.975, 5.177, 3.642], [5.036, 1.141, 4.939]]}}, "structure_relaxed_by_dft": {"cubic_cell_side_angstrom": 10.598, "positions_angstrom": {"Al": [[1.758, 6.077, 9.656], [9.164, 6.758, 8.569], [4.878, 9.841, 7.736], [9.535, 4.018, 5.205], [2.507, 9.896, 5.597], [9.051, 7.121, 5.38]], "Mg": [[3.173, 3.636, 7.861], [3.608, 6.921, 6.916]], "O": [[6.831, 9.122, 8.373], [4.919, 3.189, 9.185], [9.845, 4.138, 1.097], [6.726, 6.174, 2.162], [6.673, 1.866, 0.027], [2.505, 10.052, 3.917], [9.895, 1.554, 7.387], [1.902, 6.614, 7.993], [8.504, 5.504, 4.698], [2.664, 1.076, 1.794], [5.211, 8.031, 7.03], [0.997, 8.427, 2.114], [0.761, 8.97, 8.224], [1.344, 0.352, 6.229], [8.018, 5.632, 10.516], [0.536, 4.512, 4.875], [9.654, 6.7, 1.695], [2.121, 8.175, 6.068], [7.45, 2.481, 8.224], [9.063, 2.618, 4.285], [3.101, 4.937, 4.267], [6.812, 1.339, 4.857], [1.658, 9.642, 10.556], [7.687, 1.088, 2.401], [1.239, 5.958, 2.829], [1.715, 3.34, 2.782], [10.114, 7.097, 6.953], [5.587, 5.285, 4.767], [4.262, 10.426, 6.064], [10.132, 7.634, 4.155], [7.67, 8.085, 5.85], [6.899, 3.452, 3.183], [9.763, 3.32, 9.278], [1.49, 0.848, 8.753], [2.95, 4.751, 9.551], [7.538, 6.572, 7.905], [6.496, 7.752, 0.007], [3.963, 5.01, 6.741], [7.646, 10.1, 0.22], [1.194, 2.649, 0.318], [9.329, 1.537, 0.502], [3.695, 3.364, 1.011], [10.471, 5.961, 9.764], [4.43, 2.835, 5.283], [9.089, 4.031, 6.874], [3.508, 9.18, 1.691], [5.432, 0.784, 8.387], [3.337, 9.452, 8.471], [1.647, 2.872, 7.152], [8.945, 8.158, 9.568], [5.349, 5.324, 0.098], [2.375, 7.122, 0.259], [4.74, 0.546, 3.247]], "Si": [[7.826, 0.998, 0.795], [9.529, 5.613, 0.533], [1.873, 9.912, 9.0], [6.613, 6.237, 0.548], [2.166, 8.534, 1.002], [7.694, 2.082, 3.681], [6.149, 2.022, 9.08], [6.837, 7.855, 7.212], [1.033, 7.763, 7.22], [2.318, 2.602, 1.492], [1.606, 4.658, 3.717], [3.346, 10.489, 2.655], [0.201, 7.202, 2.771], [7.525, 8.807, 9.876], [0.951, 1.46, 7.316], [10.2, 2.841, 0.148], [9.024, 2.819, 7.91], [4.267, 4.46, 5.257], [4.267, 4.187, 10.35]], "Ti": [[6.966, 5.166, 3.653], [5.04, 1.132, 4.913]]}}, "run_times": ["a learned potential's quench at 7 K/ps in LAMMPS, 4 melts to a run, 4 runs (398 to 401 atoms): 3,956 to 4,018 s each on 4 vCPUs (AMD EPYC).", "a learned potential's quench of 6 small cells in LAMMPS (82 atoms): 204 s on 4 vCPUs (AMD EPYC).", "r²SCAN relaxation, 6 runs (80 to 83 atoms): 20 to 87 s each on 16 vCPUs (AMD EPYC).", "r²SCAN single point, 6 runs (80 to 83 atoms): 7 to 14 s each on 16 vCPUs (AMD EPYC, Intel Xeon).", "HSE06 single point, 6 runs (80 to 83 atoms): 19 to 29 s each on 16 vCPUs (AMD EPYC, Intel Xeon)."]}